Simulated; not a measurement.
{"film": "amorphous In–Ga oxide (In:Ga = 2:1)", "defect": "one added F", "series": "Added F atoms in amorphous In–Ga oxide (In:Ga = 2:1), from site to site", "method": "Plane-wave PAW DFT in our DFT code, at the one k-point (¼, ¼, ¼) and at the film's own fixed lattice. r²SCAN found the structures, with the middle of a smooth cutoff at 330 eV in the searches and then at 540 eV. HSE06, DD-PBE0 and HISS are single points at those structures, at 510 eV. DD-PBE0 has 1/ε∞ = 0.259 of exact exchange, by the film's calculated ε∞, and HISS is a double range-separated hybrid. An even number of electrons was relaxed without spin, and then tested for a lower magnetic state in r²SCAN, but not in the hybrids. \"HSE06, relaxed\" is no single point, but has each structure converged again in HSE06. At each charge DFT relaxed starting structures about the site. Where a first round of those gave a form of the wanted sort, with an even number of electrons, a learned potential proposed more. The lowest form of that sort was taken, which needn't be the lowest in the cell. Where hops were searched, it then settled, step by step, into any lower minimum that it reaches with its charge kept, either over less than 0.2 eV or, if that minimum is no hop away, by a way no higher than its lowest hop. The film wasn't annealed about it. Only the ion F⁻ was searched, between the film's atoms or in the place of an O that it pushes out. The first starts lay within about 3.5 Å of the chosen O, and were followed wherever they relaxed to. A hop moves the defect by over 1.5 Å, or changes which anions are bonded to each other. It keeps its charge all the way, and in r²SCAN has a barrier back of at least 0.15 eV. Ways on which the charge leaves for a band weren't aimed at, and don't count. A move of under 2.5 Å counts only if the ion both loses a metal and gains one. Changing places with an O was hardly searched. A hop may only cross the void that it's in, and leaving that can take several times as much, so the lowest doesn't show how mobile it is. A hop's barrier is r²SCAN's highest saddle over the start, with no zero-point energy or correction for images. Where it has several, those within 0.1 eV of that one were tested too, and some lower ones, as where its prefactor is large. Its rate adds the waiting time over any of them that lengthens the wait by a quarter or more in some method. An untested one may still be the slowest. A rate is along that one way, and counts no time in any minimum but the start. A hop's end may fall further. A single hop may be undone, so these aren't the activation energies of diffusion. Climbing-image nudged elastic bands (NEBs) ran towards the likeliest neighbouring minima. A saddle was sought at each hump, and any that converged was relaxed down both sides, until saddles, or NEBs with no hump, joined the two ends, or a few rounds had run. The lowest hops found are given, with each sort of end in turn. Rates are from harmonic transition-state theory with quantum modes and no thermal expansion, times Skodje and Truhlar's tunnelling factor for a parabolic barrier. A prefactor is one saddle's rate divided by exp(−barrier/kT), so it includes the zero-point energy, which the barrier leaves out. Every method's rate has r²SCAN's prefactor, in which any other mode within 15 cm⁻¹ of zero counts as 15. The modes are the whole cell's, at the lower cutoff. Structures and charges are r²SCAN's. A way that was still unjoined after a few rounds of NEBs was dropped, unless those put it under every joined hop, in which case more were run. In, Ga and Zn count as bonded to O, F or N within 2.65, 2.35 and 2.5 Å, and to Cl within 0.35 more. Two anions are bonded within 2.1 Å, or 2.3 with Cl. A metal's count of O leaves out an added O₂. Its bond to O is broken or made if it passes that length by 0.15 Å on both sides.", "film's_making": "The film is modelled by 8 cubic, periodic and stoichiometric cells of 180 atoms, with no surface and no hydrogen of their own. A learned potential cooled each from a melt, at 10 K/ps from 1,900 to 700 K, at no pressure. r²SCAN relaxed the cells to zero pressure, though a cube keeps a shear stress of about 1 GPa, and aged them: it put a vacancy (neutral, and +2) or a proton at each O, or a hydride beside each metal atom, relaxed, undid that and relaxed again, and kept any form that was over 0.04 eV lower with no O–O or metal–metal bond. A wider search can still find lower ones. A sputtered or ALD film isn't made so, and its structure may differ.", "known_errors": "At 14 sites of seven such defects in two compositions, r²SCAN's search was repeated with about twice the starts and paths. Two, of F and Cl in an O's place, found lower starts and hadn't ended. Of the others' 14 lowest barriers, eight stayed within 0.05 eV, and six fell, by 3 to 23%, so a lower hop is often missed. Converged again in cells four times as large, in r²SCAN at the lower cutoff, 13 barriers moved by 0.06 eV (root mean square; 4% of their mean), and one of them by about 20%. Another, which moves 26 atoms, didn't converge there. At the same structures, 94 r²SCAN barriers, none of them O₂'s, differed in VASP by 0.05 eV (root mean square; 4% of their mean), and the oxide ion's by 9%. Against the RPA at the same structures, 131 barriers of F, Cl, N₂ and the oxide ion differed by 8% in r²SCAN, 4% in HSE06, 5% in DD-PBE0 and 14% in HISS (root mean squares, over their mean of 1.3 eV). These defects' prefactors weren't tested, and nor was the harmonic approximation.", "lab_check": "We know of no measured barrier or rate that is surely this defect's, so these values are unchecked.", "cell": {"atoms": "In48 Ga24 O108", "side_Å": 13.11, "film's_density_g/cm³": 6.44}, "site": "cell 8, site 99, an O that was chosen at random, apart from its cell's others", "charges": [{"charge": "−1", "start": {"it_is": "a fluoride ion", "its_anions": [{"atom": "F", "its_metals_(and_how_many_O_each_has)": "Ga at 2.09 Å (5 O), In at 2.30 Å (6 O), In at 2.52 Å (6 O)", "Bader_charge_e": -0.82}]}, "search": "21 relaxations at neighbouring places, 37 NEBs and 35 saddles, some of which may be the same", "hops": [{"hop": "F moves to another place", "its_move_Å": 4.12, "its_metals": {"kept": "none", "lost": "In2Ga", "gained": "InGa2"}, "saddles_on_the_way": 1, "film's_change": {"furthest_move": "F by 4.12 Å", "move_over_0.5_Å": "1 F, 7 O and 2 In", "bonds_broken": "8 In–O", "bonds_made": "6 In–O and 2 Ga–O"}, "saddle": {"its_unstable_mode_moves_most": "F", "its_anions": [{"atom": "F", "its_metals_(and_how_many_O_each_has)": "Ga at 1.85 Å (4 O), Ga at 2.18 Å (5 O), In at 2.26 Å (5 O)", "Bader_charge_e": -0.81}], "atoms_within_3.5_Å_of_the_moving_F_xyz": "F 0.00 0.00 0.00; Ga -1.48 -0.91 -0.63; Ga 0.51 2.10 -0.32; In 1.80 0.03 1.36; O 2.00 0.80 -0.75; O -2.06 -0.37 1.10; O 0.01 -1.44 -1.98; O 0.57 1.78 1.60; Ga 1.76 -0.80 -1.78; O -2.21 0.22 -1.84; In -1.55 1.62 1.89; O 0.46 -0.61 2.93; O -1.22 2.83 0.10; O 2.28 -1.93 1.19; O 0.29 2.46 -2.25", "imaginary_wavenumber_cm⁻¹": 121}, "end": {"it_is": "a fluoride ion", "its_anions": [{"atom": "F", "its_metals_(and_how_many_O_each_has)": "Ga at 2.07 Å (4 O), Ga at 2.13 Å (5 O), In at 2.28 Å (5 O)", "Bader_charge_e": -0.81}]}, "end_over_the_start_eV": {"r²SCAN": 0.6, "HSE06": 0.46, "DD-PBE0": 0.45, "HISS": 0.29, "HSE06, relaxed": 0.47}, "barrier_eV": {"r²SCAN": 1.92, "HSE06": 1.87, "DD-PBE0": 1.87, "HISS": 1.87, "HSE06, relaxed": 1.85}, "barrier's_range_across_methods": {"eV": 0.06, "percent_of_their_mean": 3}, "zero-point_change_eV": 0.03, "rates": {"100 °C": {"prefactor_THz": 3.3, "log10_of_the_rate_per_second": {"r²SCAN": -13.4, "HSE06": -12.7, "DD-PBE0": -12.7, "HISS": -12.7, "HSE06, relaxed": -12.5}, "range_in_decades": 0.9}, "250 °C": {"prefactor_THz": 3.9, "log10_of_the_rate_per_second": {"r²SCAN": -5.9, "HSE06": -5.4, "DD-PBE0": -5.4, "HISS": -5.4, "HSE06, relaxed": -5.3}, "range_in_decades": 0.6}, "400 °C": {"prefactor_THz": 4.2, "log10_of_the_rate_per_second": {"r²SCAN": -1.7, "HSE06": -1.4, "DD-PBE0": -1.4, "HISS": -1.4, "HSE06, relaxed": -1.3}, "range_in_decades": 0.5}}}, {"hop": "F moves to another place", "its_move_Å": 3.15, "its_metals": {"kept": "InGa", "lost": "In", "gained": "In2"}, "saddles_on_the_way": 1, "film's_change": {"furthest_move": "F by 3.15 Å", "move_over_0.5_Å": "1 F, 10 O and 1 Ga", "bonds_broken": "5 In–O and 3 Ga–O", "bonds_made": "1 In–O and 3 Ga–O"}, "saddle": {"its_unstable_mode_moves_most": "F", "its_anions": [{"atom": "F", "its_metals_(and_how_many_O_each_has)": "Ga at 1.85 Å (4 O), In at 2.14 Å (5 O), In at 2.57 Å (6 O)", "Bader_charge_e": -0.79}], "atoms_within_3.5_Å_of_the_moving_F_xyz": "F 0.00 0.00 0.00; Ga -0.43 -0.67 -1.67; In -1.01 0.71 1.75; O 1.43 -1.30 -1.17; O -1.96 1.22 -0.13; O 0.21 -0.93 2.28; In 1.24 -2.09 0.84; O 0.77 2.07 1.74; O 0.13 0.73 -2.72; O -2.33 -0.83 -1.68; O 2.60 1.68 -0.72; In 2.43 0.29 -2.26; O 3.02 -0.56 1.48; In 1.33 3.17 -0.08; Ga -3.47 0.06 -0.25", "imaginary_wavenumber_cm⁻¹": 130}, "end": {"it_is": "a fluoride ion", "its_anions": [{"atom": "F", "its_metals_(and_how_many_O_each_has)": "In at 2.17 Å (5 O), Ga at 2.18 Å (5 O), In at 2.35 Å (5 O), In at 2.60 Å (5 O)", "Bader_charge_e": -0.82}]}, "end_over_the_start_eV": {"r²SCAN": 1.01, "HSE06": 1.0, "DD-PBE0": 1.0, "HISS": 1.04, "HSE06, relaxed": 1.0}, "barrier_eV": {"r²SCAN": 2.21, "HSE06": 2.23, "DD-PBE0": 2.23, "HISS": 2.29, "HSE06, relaxed": 2.22}, "barrier's_range_across_methods": {"eV": 0.08, "percent_of_their_mean": 4}, "zero-point_change_eV": 0.01, "rates": {"100 °C": {"prefactor_THz": 8.9, "log10_of_the_rate_per_second": {"r²SCAN": -16.9, "HSE06": -17.1, "DD-PBE0": -17.2, "HISS": -18.0, "HSE06, relaxed": -17.1}, "range_in_decades": 1.1}, "250 °C": {"prefactor_THz": 10.0, "log10_of_the_rate_per_second": {"r²SCAN": -8.3, "HSE06": -8.4, "DD-PBE0": -8.5, "HISS": -9.0, "HSE06, relaxed": -8.4}, "range_in_decades": 0.8}, "400 °C": {"prefactor_THz": 11.0, "log10_of_the_rate_per_second": {"r²SCAN": -3.5, "HSE06": -3.6, "DD-PBE0": -3.7, "HISS": -4.1, "HSE06, relaxed": -3.6}, "range_in_decades": 0.6}}}], "barriers_of_the_other_hops_that_were_found,_in_r²SCAN_at_the_lower_cutoff_eV": [2.82]}], "note_on_the_runs": "A run of rough relaxations has up to four, with the time of all and the steps of the longest.", "run_times": ["rough r²SCAN relaxations of a search, in our DFT code, 6 runs (181 atoms): 120 to 2,093 s each on 4 vCPUs (AMD EPYC, AMD EPYC 9755, Intel Xeon).", "rough r²SCAN bands, with their saddles and descents, in our DFT code, 37 runs (181 atoms): 182 to 6,242 s each on 4 vCPUs (AMD EPYC, AMD EPYC 9755, Intel Xeon).", "r²SCAN saddle search and single point, in our DFT code, 2 runs (181 atoms): 240 to 292 s each on 8 vCPUs (AMD EPYC).", "single points in HSE06, DD-PBE0, HISS, with the search for lower states, in our DFT code, 4 runs (181 atoms): 40 to 41 s each on one H100.", "HSE06 saddle search and single point, in our DFT code, 2 runs (181 atoms): 31 to 36 s each on one H100.", "r²SCAN relaxation and single point, in our DFT code, 2 runs (181 atoms): 282 to 323 s each on 8 vCPUs (AMD EPYC, Intel Xeon).", "HSE06 relaxation and single point, in our DFT code, 2 runs (181 atoms): 22 to 23 s each on one H100.", "the whole cell's rough r²SCAN force constants, by finite differences, in our DFT code, 3 runs (181 atoms): 230 s each on one H100."]}